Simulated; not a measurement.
{"series": "Wet etching by F⁻, with 3 further water molecules: M(OH) with three M′H₃ groups, one of which leaves", "what_changes": "the elements M and M′", "about": "These values are gathered from the members' own records, and the series may have further members that aren't given here. A pair of members is compared in the methods that have both. The methods disagree on it if two put it in opposite orders, each by more than any stated margin, and it's otherwise too close to tell if one is within that margin. Signs are counted likewise. A percentage is null where the mean size is within the margin. Agreement between methods doesn't show that they're right.", "quantities": [{"quantity": "the free-energy barrier at 25 °C, in kJ/mol, as the largest rise from the separate reactants, their complex or an intermediate", "methods_and_checks": ["Each cluster is a free molecule, whose name gives the bond that breaks after a dash, or as atoms 1 and 2 of its SMILES, and one step's rate isn't a film's etch rate. The functionals' values are def2-TZVPD single points by PySCF 2.15.1, in SMD water unless another continuum is named, on B3LYP-D4's structures, which a learned potential proposed, and with B3LYP-D4's vibrations. Any CCSD(T) is Psi4 1.11's DLPNO, with MP2's correction to the basis limit and ωB97M-V's solvation. The separate reactants are the cluster alone, and the etchant with its waters, each at 1 mol/L but for water, which is pure. Every method's barrier is along the path whose top is the lowest found by ωB97M-V, though it may start from a minimum beside that path, and every method's highest free energy is on that same path, which needn't be the lowest by the other methods. These calculations missed their check against measurements. ωB97M-V's barriers are 13 kJ/mol (17%) off on average for molecules in water, and order 49 of 53 clearly different pairs rightly, but its differences are about as far off as the measured ones are large. Against films' etch rates it's 27 kJ/mol (30%) off for Si, Ge and their compounds, and 44 (54%) too low for metals' oxides. It orders only 24 of 35 clear pairs of films rightly, and wrongly makes nitride faster than silica in dilute HF, and Ge slower than Si in H₂O₂."], "members": [{"member": "Si(SiH₃)₂(OH)–SiH₃", "note": "Associative.", "ωB97M-V": 67.9, "PBE0-D3(BJ)": 77.1, "LC-ωPBE-D3(BJ)": 92.9, "CCSD(T)": 74.4}, {"member": "Si(GeH₃)₂(OH)–GeH₃", "note": "Associative.", "ωB97M-V": 43.9, "PBE0-D3(BJ)": 53.8, "r²SCAN-D4": 43.0, "LC-ωPBE-D3(BJ)": 71.9, "ωB97M-V in C-PCM": 35.1}, {"member": "Ge(SiH₃)₂(OH)–SiH₃", "note": "Associative.", "ωB97M-V": 142.2, "PBE0-D3(BJ)": 145.3, "r²SCAN-D4": 140.8, "LC-ωPBE-D3(BJ)": 160.3, "ωB97M-V in C-PCM": 136.0}, {"member": "Ge(GeH₃)₂(OH)–GeH₃", "note": "Direct.", "ωB97M-V": 129.8, "PBE0-D3(BJ)": 129.1, "r²SCAN-D4": 113.9, "LC-ωPBE-D3(BJ)": 143.0, "ωB97M-V in C-PCM": 123.1}]}, {"quantity": "the path's highest free energy above the separate reactants at 25 °C, in kJ/mol", "methods_and_checks": ["Each cluster is a free molecule, whose name gives the bond that breaks after a dash, or as atoms 1 and 2 of its SMILES, and one step's rate isn't a film's etch rate. The functionals' values are def2-TZVPD single points by PySCF 2.15.1, in SMD water unless another continuum is named, on B3LYP-D4's structures, which a learned potential proposed, and with B3LYP-D4's vibrations. Any CCSD(T) is Psi4 1.11's DLPNO, with MP2's correction to the basis limit and ωB97M-V's solvation. The separate reactants are the cluster alone, and the etchant with its waters, each at 1 mol/L but for water, which is pure. Every method's barrier is along the path whose top is the lowest found by ωB97M-V, though it may start from a minimum beside that path, and every method's highest free energy is on that same path, which needn't be the lowest by the other methods. These calculations missed their check against measurements. ωB97M-V's barriers are 13 kJ/mol (17%) off on average for molecules in water, and order 49 of 53 clearly different pairs rightly, but its differences are about as far off as the measured ones are large. Against films' etch rates it's 27 kJ/mol (30%) off for Si, Ge and their compounds, and 44 (54%) too low for metals' oxides. It orders only 24 of 35 clear pairs of films rightly, and wrongly makes nitride faster than silica in dilute HF, and Ge slower than Si in H₂O₂."], "members": [{"member": "Si(SiH₃)₂(OH)–SiH₃", "ωB97M-V": 67.9, "PBE0-D3(BJ)": 77.1, "LC-ωPBE-D3(BJ)": 92.9, "CCSD(T)": 74.4}, {"member": "Si(GeH₃)₂(OH)–GeH₃", "ωB97M-V": 43.9, "PBE0-D3(BJ)": 53.8, "r²SCAN-D4": 43.0, "LC-ωPBE-D3(BJ)": 71.9, "ωB97M-V in C-PCM": 35.1}, {"member": "Ge(SiH₃)₂(OH)–SiH₃", "ωB97M-V": 142.2, "PBE0-D3(BJ)": 145.3, "r²SCAN-D4": 140.8, "LC-ωPBE-D3(BJ)": 160.3, "ωB97M-V in C-PCM": 136.0}, {"member": "Ge(GeH₃)₂(OH)–GeH₃", "ωB97M-V": 129.8, "PBE0-D3(BJ)": 129.1, "r²SCAN-D4": 113.9, "LC-ωPBE-D3(BJ)": 143.0, "ωB97M-V in C-PCM": 123.1}]}]}